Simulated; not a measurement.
{"formula": "AgSiP", "space_group": "R3m", "property": "infrared spectrum", "method": {"name": "r²SCAN, from the harmonic vibrations at Γ and the Born charges", "program": "dft", "known_error": "In our tests of r²SCAN on 200 measured infrared and Raman lines of 41 crystals, half of the frequencies were within 1.6% and nine in ten within 7%, soft ones worst, but no intensity was compared with a measurement."}, "notes": ["By symmetry, the optical modes are 2A1 + 2E, seen in both Raman and infrared spectra.", "Only a few kinds of bond are examined in naming a mode's motion, so it may also stretch others.", "The lines are at their harmonic, transverse frequencies. Stability away from Γ wasn't calculated. Intensities are areas, averaged over directions and for a mole of the formula as it's written. A relative one has the largest as 100. Brackets give the direction of the field that is absorbed. Only the main shares of the kinetic energy are given."], "values": {"infrared_active_lines": 4, "strongest_line_cm-1": 473, "its_intensity_km_per_mol": 250, "total_intensity_km_per_mol": 324, "highest_polar_longitudinal_frequency_cm-1": 531, "lines": [{"frequency_cm-1": 85, "symmetry": "E (⊥ c)", "relative_intensity": 3, "raman_active": true, "kinetic_energy": "Ag 35%, P 34%, Si 31%"}, {"frequency_cm-1": 277, "symmetry": "A1 (∥ c)", "relative_intensity": 1, "raman_active": true, "kinetic_energy": "P 38%, Ag 35%, Si 27%", "motion": "stretches Ag–Si"}, {"frequency_cm-1": 473, "symmetry": "E (⊥ c)", "relative_intensity": 100, "raman_active": true, "kinetic_energy": "Si 52%, P 48%", "motion": "stretches Si–P"}, {"frequency_cm-1": 527, "symmetry": "A1 (∥ c)", "relative_intensity": 26, "raman_active": true, "kinetic_energy": "Si 57%, P 43%", "motion": "stretches Si–P and Ag–Si"}]}, "structure": {"cell": {"a": 3.481, "c": 17.728}, "sites": [["Ag", "3a", 0, 0, 0], ["Si", "3a", 0, 0, 0.1365], ["P", "3a", 0, 0, 0.8626]], "relaxed_in": "r²SCAN", "starting_structure": "a guess, made by putting other elements into another crystal's structure, and relaxing or resizing it with learned potentials"}, "ground_state": {"method": "r²SCAN", "program": "dft", "energy_above_hull_meV_per_atom": 57, "magnetic_order": "none"}, "notes_on_the_results": {"notes": ["The Born charges, as means over directions and each element's atoms, are 0.35 for Ag, 1.08 for Si and −1.43 for P.", "The remaining notes are on the crystal's structure and ground state.", "At its size, the gap in r²SCAN is typically 20 to 40% too narrow, by our tests, and can be under half the real one."]}, "run_times": {"this_property": ["r²SCAN DFPT Γ-point phonons, permittivity and Born charges with their ground state (3 atoms, 392 k-points, 2,646-point k-mesh for the density and further k-points of its own for the field's response): 2.6 min on 4 vCPUs (Intel Xeon)."]}}